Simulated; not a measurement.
{"series": "added HCl, on hydroxylated monoclinic HfO₂(001), with 7.6 bridging OH per nm²", "what_changes": "the coverage", "about": "These values are gathered from the members' own records, and the series may have further members that aren't given here. A pair of members is compared in the methods that have both. The methods disagree on it if two put it in opposite orders, each by more than any stated margin, and it's otherwise too close to tell if one is within that margin. Signs are counted likewise. A percentage is null where the mean size is within the margin. Agreement between methods doesn't show that they're right.", "quantities": [{"quantity": "the mean energy of HCl(g) → HCl(surface, split or whole), in eV", "methods_and_checks": ["r²SCAN+rVV10, on the lowest structures that a search on learned potentials and DFT's relaxations found. A mean or a change counts from the starting surface. RPBE, rev-vdW-DF2 and HSE06 are single points on the r²SCAN+rVV10 structures and lattice, and of those only rev-vdW-DF2 has dispersion. The cell keeps the untreated lattice, so a modified layer can be strained. Energies have no zero-point, thermal or spin–orbit terms, and none is a barrier. These values haven't been checked against measurements."], "members": [{"member": "0.9 per nm², or 1/4 for each (1×1) cell of the unreconstructed face", "note": "The added atoms lie on the surface, and break none of its back bonds. Still whole: 0 of the 1 HCl.", "r²SCAN+rVV10": -1.72, "RPBE": -0.8, "rev-vdW-DF2": -1.47, "HSE06": -1.35}, {"member": "1.9 per nm², or 1/2 for each (1×1) cell of the unreconstructed face", "note": "The added atoms lie on the surface, and break none of its back bonds. Still whole: 0 of the 2 HCl.", "r²SCAN+rVV10": -1.74, "RPBE": -0.78, "rev-vdW-DF2": -1.47, "HSE06": -1.39}, {"member": "3.8 per nm², or 1 for each (1×1) cell of the unreconstructed face", "note": "The added atoms lie on the surface, and break none of its back bonds. Still whole: 0 of the 4 HCl.", "r²SCAN+rVV10": -1.6, "RPBE": -0.7, "rev-vdW-DF2": -1.34, "HSE06": -1.26}, {"member": "5.7 per nm², or 3/2 for each (1×1) cell of the unreconstructed face", "note": "Back bonds broken in the cell: 2 (2 of them to the starting surface's bridging OH, NHₓ or F). Added atoms that lie beneath a neighbour, other than H on N, O or a halogen: 0. Still whole: 0 of the 6 HCl. A structure with no broken back bond, and no added atom beneath a neighbour, is within 0.01 eV for each added atom, which is too near to rank. Formed, and still on the surface: 2 H₂O (2 bonded to an atom of the surface).", "r²SCAN+rVV10": -1.21, "RPBE": -0.4, "rev-vdW-DF2": -1.01, "HSE06": -0.89}, {"member": "7.6 per nm², or 2 for each (1×1) cell of the unreconstructed face", "note": "Back bonds broken in the cell: 4 (4 of them to the starting surface's bridging OH, NHₓ or F). Added atoms that lie beneath a neighbour, other than H on N, O or a halogen: 0. Still whole: 0 of the 8 HCl. Formed, and still on the surface: 2 H₃O⁺.", "r²SCAN+rVV10": -1.05, "RPBE": -0.31, "rev-vdW-DF2": -0.89, "HSE06": -0.75}], "agreement": {"margin": 0.03, "all methods": {"on_each_member's_sign": {"agree": 5, "disagree": 0}, "on_each_pair's_order": {"agree": 9, "disagree": 0, "too_close_to_tell": 1}}, "RPBE against r²SCAN+rVV10": {"on_each_member's_sign": {"agree": 5, "disagree": 0}, "on_each_pair's_order": {"agree": 9, "disagree": 0, "too_close_to_tell": 1}, "mean_difference": 0.866, "mean_absolute_difference_as_percent_of_the_mean_size": 59.2, "mean_absolute_difference_in_changes_between_members_as_percent_of_their_mean_size": 29.1}, "rev-vdW-DF2 against r²SCAN+rVV10": {"on_each_member's_sign": {"agree": 5, "disagree": 0}, "on_each_pair's_order": {"agree": 9, "disagree": 0, "too_close_to_tell": 1}, "mean_difference": 0.228, "mean_absolute_difference_as_percent_of_the_mean_size": 15.6, "mean_absolute_difference_in_changes_between_members_as_percent_of_their_mean_size": 14.8}, "HSE06 against r²SCAN+rVV10": {"on_each_member's_sign": {"agree": 5, "disagree": 0}, "on_each_pair's_order": {"agree": 9, "disagree": 0, "too_close_to_tell": 1}, "mean_difference": 0.336, "mean_absolute_difference_as_percent_of_the_mean_size": 23.0, "mean_absolute_difference_in_changes_between_members_as_percent_of_their_mean_size": 9.0}}}, {"quantity": "the rise of the vacuum level over the slab's inside, in eV", "methods_and_checks": [{"for": ["0.9 per nm², or 1/4 for each (1×1) cell of the unreconstructed face", "1.9 per nm², or 1/2 for each (1×1) cell of the unreconstructed face", "3.8 per nm², or 1 for each (1×1) cell of the unreconstructed face"], "about": "r²SCAN+rVV10, on the lowest structures that a search on learned potentials and DFT's relaxations found. A mean or a change counts from the starting surface. RPBE, rev-vdW-DF2 and HSE06 are single points on the r²SCAN+rVV10 structures and lattice, and of those only rev-vdW-DF2 has dispersion. The cell keeps the untreated lattice, so a modified layer can be strained. Energies have no zero-point, thermal or spin–orbit terms, and none is a barrier. These values haven't been checked against measurements."}, {"for": ["5.7 per nm², or 3/2 for each (1×1) cell of the unreconstructed face", "7.6 per nm², or 2 for each (1×1) cell of the unreconstructed face"], "about": "r²SCAN+rVV10, on the lowest structures that a search on learned potentials and DFT's relaxations found. A mean or a change counts from the starting surface. RPBE, rev-vdW-DF2 and HSE06 are single points on the r²SCAN+rVV10 structures and lattice, and of those only rev-vdW-DF2 has dispersion. The cell keeps the untreated lattice, so a modified layer can be strained. Energies have no zero-point, thermal or spin–orbit terms, and none is a barrier. These values haven't been checked against measurements. A rebuilt layer's shift of levels depends on the structure that its search ended in, which all the methods share. In 76 such layers a second search moved it by a mean 22% (0.24 eV) in r²SCAN+rVV10, and by up to 2 eV, with a change of sign. It moved 78 plain overlayers' shifts by a mean 4%, and seven of those by 0.05 to 0.5 eV."}], "members": [{"member": "0.9 per nm², or 1/4 for each (1×1) cell of the unreconstructed face", "r²SCAN+rVV10": -0.02, "RPBE": 0.01, "rev-vdW-DF2": -0.02, "HSE06": -0.04}, {"member": "1.9 per nm², or 1/2 for each (1×1) cell of the unreconstructed face", "r²SCAN+rVV10": 0.46, "RPBE": 0.49, "rev-vdW-DF2": 0.43, "HSE06": 0.46}, {"member": "3.8 per nm², or 1 for each (1×1) cell of the unreconstructed face", "r²SCAN+rVV10": 1.19, "RPBE": 1.22, "rev-vdW-DF2": 1.13, "HSE06": 1.21}, {"member": "5.7 per nm², or 3/2 for each (1×1) cell of the unreconstructed face", "r²SCAN+rVV10": 1.8, "RPBE": 1.81, "rev-vdW-DF2": 1.69, "HSE06": 1.84}, {"member": "7.6 per nm², or 2 for each (1×1) cell of the unreconstructed face", "r²SCAN+rVV10": 1.15, "RPBE": 1.18, "rev-vdW-DF2": 1.07, "HSE06": 1.18}], "agreement": {"margin": 0.03, "all methods": {"on_each_member's_sign": {"agree": 4, "disagree": 0, "too_close_to_tell": 1}, "on_each_pair's_order": {"agree": 9, "disagree": 0, "too_close_to_tell": 1}}, "RPBE against r²SCAN+rVV10": {"on_each_member's_sign": {"agree": 4, "disagree": 0, "too_close_to_tell": 1}, "on_each_pair's_order": {"agree": 10, "disagree": 0}, "mean_difference": 0.026, "mean_absolute_difference_as_percent_of_the_mean_size": 2.8, "mean_absolute_difference_in_changes_between_members_as_percent_of_their_mean_size": 0.9}, "rev-vdW-DF2 against r²SCAN+rVV10": {"on_each_member's_sign": {"agree": 4, "disagree": 0, "too_close_to_tell": 1}, "on_each_pair's_order": {"agree": 10, "disagree": 0}, "mean_difference": -0.056, "mean_absolute_difference_as_percent_of_the_mean_size": 6.1, "mean_absolute_difference_in_changes_between_members_as_percent_of_their_mean_size": 6.2}, "HSE06 against r²SCAN+rVV10": {"on_each_member's_sign": {"agree": 4, "disagree": 0, "too_close_to_tell": 1}, "on_each_pair's_order": {"agree": 9, "disagree": 0, "too_close_to_tell": 1}, "mean_difference": 0.014, "mean_absolute_difference_as_percent_of_the_mean_size": 2.4, "mean_absolute_difference_in_changes_between_members_as_percent_of_their_mean_size": 3.4}}}, {"quantity": "the energy to take off H₂O(g), in eV", "methods_and_checks": ["r²SCAN+rVV10. Each value is one local removal from the lowest structure that a search found, with ligands from within 5 Å. What stays behind was only relaxed, so a value is an upper bound, and can jump by several eV between members with the atom that was within reach and how well its hole heals. All the methods share those structures, so their agreement doesn't make such a jump a trend in etching. None has been checked against a measurement. RPBE, rev-vdW-DF2 and HSE06 are single points on the r²SCAN+rVV10 structures and lattice, and of those only rev-vdW-DF2 has dispersion. The cell keeps the untreated lattice, so a modified layer can be strained. Energies have no zero-point, thermal or spin–orbit terms, and none is a barrier."], "members": [{"member": "0.9 per nm², or 1/4 for each (1×1) cell of the unreconstructed face", "note": "Bonds cut: 2 Hf–O and 1 O–H. It had 1 of its 2 ligands, and took 1 from other atoms. With the rest in its lowest known form it would be 1.80 eV in r²SCAN+rVV10.", "r²SCAN+rVV10": 2.03, "RPBE": 0.84, "rev-vdW-DF2": 1.7, "HSE06": 1.61}, {"member": "1.9 per nm², or 1/2 for each (1×1) cell of the unreconstructed face", "note": "Bonds cut: 2 Hf–O and 1 O–H. It had 1 of its 2 ligands, and took 1 from other atoms.", "r²SCAN+rVV10": 1.98, "RPBE": 0.65, "rev-vdW-DF2": 1.65, "HSE06": 1.47}, {"member": "3.8 per nm², or 1 for each (1×1) cell of the unreconstructed face", "note": "Bonds cut: 2 Hf–O and 1 O–H. It had 1 of its 2 ligands, and took 1 from other atoms.", "r²SCAN+rVV10": 1.73, "RPBE": 0.43, "rev-vdW-DF2": 1.37, "HSE06": 1.27}, {"member": "5.7 per nm², or 3/2 for each (1×1) cell of the unreconstructed face", "note": "Bonds cut: 2 Hf–O and 1 O–H. It had 1 of its 2 ligands, and took 1 from other atoms.", "r²SCAN+rVV10": 1.17, "RPBE": 0.48, "rev-vdW-DF2": 1.01, "HSE06": 0.89}, {"member": "7.6 per nm², or 2 for each (1×1) cell of the unreconstructed face", "note": "Bonds cut: 1 O–H. It had 2 of its 2 ligands already.", "r²SCAN+rVV10": 1.35, "RPBE": 0.56, "rev-vdW-DF2": 1.24, "HSE06": 1.05}], "agreement": {"margin": 0.03, "all methods": {"on_each_member's_sign": {"agree": 5, "disagree": 0}, "on_each_pair's_order": {"agree": 8, "disagree": 2}}, "RPBE against r²SCAN+rVV10": {"on_each_member's_sign": {"agree": 5, "disagree": 0}, "on_each_pair's_order": {"agree": 8, "disagree": 2}, "mean_difference": -1.06, "mean_absolute_difference_as_percent_of_the_mean_size": 64.2, "mean_absolute_difference_in_changes_between_members_as_percent_of_their_mean_size": 76.2}, "rev-vdW-DF2 against r²SCAN+rVV10": {"on_each_member's_sign": {"agree": 5, "disagree": 0}, "on_each_pair's_order": {"agree": 10, "disagree": 0}, "mean_difference": -0.258, "mean_absolute_difference_as_percent_of_the_mean_size": 15.6, "mean_absolute_difference_in_changes_between_members_as_percent_of_their_mean_size": 28.5}, "HSE06 against r²SCAN+rVV10": {"on_each_member's_sign": {"agree": 5, "disagree": 0}, "on_each_pair's_order": {"agree": 10, "disagree": 0}, "mean_difference": -0.394, "mean_absolute_difference_as_percent_of_the_mean_size": 23.8, "mean_absolute_difference_in_changes_between_members_as_percent_of_their_mean_size": 26.4}}}, {"quantity": "the energy to take off HfCl₄(g), in eV", "methods_and_checks": ["r²SCAN+rVV10. Each value is one local removal from the lowest structure that a search found, with ligands from within 5 Å. What stays behind was only relaxed, so a value is an upper bound, and can jump by several eV between members with the atom that was within reach and how well its hole heals. All the methods share those structures, so their agreement doesn't make such a jump a trend in etching. None has been checked against a measurement. RPBE, rev-vdW-DF2 and HSE06 are single points on the r²SCAN+rVV10 structures and lattice, and of those only rev-vdW-DF2 has dispersion. The cell keeps the untreated lattice, so a modified layer can be strained. Energies have no zero-point, thermal or spin–orbit terms, and none is a barrier."], "members": [{"member": "5.7 per nm², or 3/2 for each (1×1) cell of the unreconstructed face", "note": "Bonds cut: 3 Hf–Cl and 6 Hf–O. It had 1 of its 4 ligands, and took 3 from other atoms.", "r²SCAN+rVV10": 3.89, "RPBE": 0.03, "rev-vdW-DF2": 3.06, "HSE06": 2.16}, {"member": "7.6 per nm², or 2 for each (1×1) cell of the unreconstructed face", "note": "Bonds cut: 2 Hf–Cl and 5 Hf–O. It had 2 of its 4 ligands, and took 2 from other atoms.", "r²SCAN+rVV10": 3.9, "RPBE": 0.13, "rev-vdW-DF2": 3.13, "HSE06": 2.28}], "agreement": {"margin": 0.03, "all methods": {"on_each_member's_sign": {"agree": 1, "disagree": 0, "too_close_to_tell": 1}, "on_each_pair's_order": {"agree": 0, "disagree": 0, "too_close_to_tell": 1}}, "RPBE against r²SCAN+rVV10": {"on_each_member's_sign": {"agree": 1, "disagree": 0, "too_close_to_tell": 1}, "on_each_pair's_order": {"agree": 0, "disagree": 0, "too_close_to_tell": 1}, "mean_difference": -3.82, "mean_absolute_difference_as_percent_of_the_mean_size": 97.9, "mean_absolute_difference_in_changes_between_members_as_percent_of_their_mean_size": null}, "rev-vdW-DF2 against r²SCAN+rVV10": {"on_each_member's_sign": {"agree": 2, "disagree": 0}, "on_each_pair's_order": {"agree": 0, "disagree": 0, "too_close_to_tell": 1}, "mean_difference": -0.8, "mean_absolute_difference_as_percent_of_the_mean_size": 20.5, "mean_absolute_difference_in_changes_between_members_as_percent_of_their_mean_size": null}, "HSE06 against r²SCAN+rVV10": {"on_each_member's_sign": {"agree": 2, "disagree": 0}, "on_each_pair's_order": {"agree": 0, "disagree": 0, "too_close_to_tell": 1}, "mean_difference": -1.68, "mean_absolute_difference_as_percent_of_the_mean_size": 43.0, "mean_absolute_difference_in_changes_between_members_as_percent_of_their_mean_size": null}}}]}